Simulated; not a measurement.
{"material": "P-3m1 PtTe₂(0001) on P6₃mc AlN(0001)A", "family": "metals on semiconductors and insulators", "design": {"substrate": "AlN", "film": "PtTe2", "fit": 1}, "method": "One abrupt interface between two stoichiometric slabs in vacuum, at 0 K, with the film strained to the substrate. Indices are on the axes of each space group's standard setting. Each crystal was relaxed beforehand in r²SCAN+rVV10 in VASP. The learned potential PET-MAD ranked its faces and endings, and with D3 chose the arrangement, and but for magnetic metals and some other magnets set the film's thinning and inner displacements and each slab's far face, which DFT holds as they are. r²SCAN+rVV10 in our DFT code (PAW, 480 eV, dipole correction) relaxed up to 6 Å on each side of the interface, and the same atoms of each slab alone, for up to three pairs of endings. The values are those of the pair with the highest work of separation less the cost of its two cuts, which is the potential's less what the bare slabs gain in DFT. Band edges are those of the unstrained bulk crystals in HSE06, plus any spin–orbit shift from r²SCAN in VASP, lined up by the atoms' potentials in each slab's middle, and followed to the interface along any field there.", "check_against_measurements": {"summary": "The barriers were compared with published measurements on 249 pairs, whatever face was measured and with a pair's two barriers related by its measured gap, and were 0.45 eV off for electrons and 0.53 for holes (root mean square), with the largest misses on wide gaps. Their differences between two substrates under one metal beat predicting none, though for electrons only narrowly without the gaps of over 5 eV, but those between two metals on one substrate didn't: they were 0.44 eV off against 0.38, though 70% of those measured at 0.2 eV or more had the right sign. The works were compared with those of 62 pairs, mostly from liquid drops on ceramics or glass and then raised by 28% (the median by which the solid metals' calculated surface energies exceed their liquids' measured surface tensions), and were 0.76 J/m² too high on average, most of all on nitrides, SiC and diamond, and their differences were worse than predicting none (1.04 against 0.54 J/m²). The dipole is unchecked. Where two metals' barriers were calculated to differ by 0.65 eV or more, the measured difference was typically a third of that, so a ranking of metals is the calculation's, and may not hold in real contacts. The 25 electron barriers that were calculated at 0.6 eV or less, with 1.5 eV or more for holes, were 0.5 eV too low on average. About a fifth of the library was added after this comparison: most of its magnets, ordered alloys and semimetals, every crystal of over 24 atoms, and those with Pr, Nd or a noble gas. Eleven electron barriers with those metals, seven of them Cr's, were then 0.77 eV off, or 0.43 without Cr on BN, which was 2.2 eV too low. Three more were stopped unfinished.", "properties": {"electron barrier": {"bar": "missed, with an error in a change of substrate of 0.63 eV, against a bar of 0.40 and 1.31 for predicting no change", "least_change_taken_as_resolved": "0.65 eV"}, "hole barrier": {"bar": "missed, with an error in a change of substrate of 0.80 eV, against a bar of 0.40 and 1.71 for predicting no change", "least_change_taken_as_resolved": "0.8 eV"}}, "failed": {"a barrier's change between two metals on one substrate": "an error of 0.44 eV, against a bar of 0.40 and 0.38 for predicting no change", "work of separation": "an error in a change of 1.04 J/m², against a bar of 0.45 and 0.54 for predicting no change"}}, "known_limit": "Against measurements of liquid metals on crystals with a gap, this method's works of separation did worse than predicting no change. They are those of ideal, clean faces, and can be many times the measured ones, above all on diamond, SiC and nitrides.", "warnings": ["Nothing tests how far the two crystals would react in time, or whether this interface could be grown. Other faces, endings or oxygen contents can give very different values."], "caution": "Some of these results are doubtful; see the notes after them.", "substrate": {"formula": "AlN", "space_group": "P6_3mc", "lattice_lengths_A": [3.102, 3.102, 4.972], "face": "(0001)A", "cells_in_the_ending": 4, "outer_planes_before_relaxing": "N, Al₄ at 1.9 Å, N₄ at 2.5 Å", "on_the_relaxed_bare_face": "each element's outermost atom lies at a depth of 0.0 Å for N and 1.1 Å for Al", "hse06_gap_eV": 5.64, "r2scan_rvv10_gap_without_spin_orbit_coupling_eV": 4.88, "spin_orbit_coupling_included": false, "bare_ionisation_energy_eV": 8.2, "bare_electron_affinity_eV": 2.56}, "film": {"formula": "PtTe2", "space_group": "P-3m1", "lattice_lengths_A": [4.042, 4.042, 5.304], "face": "(0001)", "cells_in_the_ending": 1, "outer_planes_before_relaxing": "Te, Pt at 1.4 Å, Te at 2.7 Å", "on_the_relaxed_bare_face": "each element's outermost atom lies at a depth of 0.0 Å for Te and 1.4 Å for Pt", "note": "The lattice lengths are the unstrained crystal's, and the bare levels the strained film's.", "bare_work_function_eV": 4.49}, "fit": "7 cells of PtTe₂(0001) on 12 of AlN(0001)A, with [1-540] along [1-100], in 100.0 Å² and 279 atoms; the film is strained by +0.5% and +0.5% in the plane and −0.6% along its normal", "values": {"electron_barrier_eV": 2.15, "hole_barrier_eV": 3.5, "work_of_separation_J_per_m2": 0.93, "shortest_distance_across_A": 2.01, "interface_dipole_eV": -0.21}, "standard_errors": {"electron_barrier_eV": 0.13, "hole_barrier_eV": 0.13, "interface_dipole_eV": 0.13}, "definitions": {"electron_barrier_eV": "The substrate's conduction edge less the Fermi level.", "hole_barrier_eV": "The Fermi level less the substrate's valence edge.", "work_of_separation_J_per_m2": "The energy to part the interface into two relaxed slabs, with the film still strained.", "shortest_distance_across_A": "The shortest distance between an atom of the substrate and one of the film.", "interface_dipole_eV": "How far joining raises the film's levels against the substrate's, from where a common vacuum level puts them.", "standard_errors": "Rough allowances for tied endings, a field in a slab, charge in r²SCAN's bands or a semimetal's gap on the k-mesh. They aren't statistical, and leave out the method's own error."}, "search": ["the learned potential PET-MAD, with D3's dispersion, relaxed 32 placings of 2 pairs of endings, and has a work of separation of 1.07 J/m² for this one", "AlN(0001)A is made neutral by a partly filled outer plane, and ends, before relaxing and in 4 cells of its face, in N, Al₄ at 1.9 Å, N₄ at 2.5 Å", "PtTe₂ ends, before relaxing and in one cell of its face, in Te, Pt at 1.4 Å, Te at 2.7 Å"], "other_endings": ["in the same DFT with AlN ending in Al₃, N₄ at 0.6 Å, Al₄ at 2.5 Å, which ranks 0.14 J/m² behind: electron barrier 3.76 eV, hole barrier 1.88 eV, dipole +0.55 eV and work of separation 0.52 J/m², with a bare ionisation energy of 5.82 eV for AlN and Te–Al nearest across (its joined cell's furthest atom, of Al, moved 0.41 Å; less sure, for a field in a slab and states deep in a bare slab's gap)"], "bonding": "shortest distance across 2.01 Å (Te–N, the film's atom first); contacts within 1.17 times their covalent radii and 0.7 Å of both atoms' shortest: Te–N 4.0 per nm² at 2.01–2.16 Å, Te–Al 4.0 per nm² at 2.68–2.88 Å", "structure": {"cell_A": [[0.0, 10.744, 0.0], [-9.305, -5.372, 0.0], [0.0, 0.0, 50.4]], "symbols": "N N N Al Al Al Al N N N N Al Al Al Al N N N N Al Al Al Al N N N N Al Al Al Al N N N N Al Al Al Al N N N N Al Al Al Al N N N N Al Al Al Al N N N N Al Al Al Al N N N N Al Al Al Al N N N N Al Al Al Al N N N N Al Al Al Al N N N N Al Al Al Al N N N N Al Al Al Al N N N N Al Al Al Al N N N N Al Al Al Al N N N N Al Al Al Al N N N N Al Al Al Al N N N N Al Al Al Al N N N N Al Al Al Al N N N N Al Al Al Al N N N N Al Al Al Al N N N N Al Al Al Al N N N N Al Al Al Al N N N N Al Al Al Al N N N N Al Al Al Al N N N N Al Al Al Al N N N N Al Al Al Al N Te Pt Te Te Pt Te Te Pt Te Te Pt Te Te Pt Te Te Pt Te Te Pt Te Te Pt Te Te Pt Te Te Pt Te Te Pt Te Te Pt Te Te Pt Te Te Pt Te Te Pt Te Te Pt Te Te Pt Te Te Pt Te Te Pt Te Te Pt Te Te Pt Te", "substrate_atoms": 216, "positions_from_the_learned_potential_A": [[-3.08, 3.59, 6.88], [-4.65, 0.87, 6.89], [-6.23, 3.59, 6.89], [-4.65, 4.23, 7.42], [-3.32, 1.91, 7.42], [-7.76, 4.48, 7.33], [-5.99, 1.91, 7.42], [-4.65, 4.5, 9.27], [-3.08, 1.78, 9.27], [-7.75, 4.48, 9.3], [-6.23, 1.78, 9.27], [-1.55, 0.89, 9.87], [-3.08, 3.59, 9.85], [-4.65, 0.87, 9.85], [-6.23, 3.59, 9.85], [-1.55, 0.9, 11.74], [-3.1, 3.58, 11.74], [-4.65, 0.9, 11.74], [-6.2, 3.58, 11.74], [-4.65, 4.48, 12.33], [-3.1, 1.79, 12.33], [-7.75, 4.48, 12.33], [-6.2, 1.79, 12.33], [-4.65, 4.48, 14.23], [-3.1, 1.79, 14.23], [-7.75, 4.48, 14.23], [-6.2, 1.79, 14.23], [-1.55, 0.9, 14.82], [-3.1, 3.58, 14.82], [-4.65, 0.9, 14.82], [-6.2, 3.58, 14.82], [-1.55, 0.9, 16.72], [-3.1, 3.58, 16.72], [-4.65, 0.9, 16.72], [-6.2, 3.58, 16.72], [-4.65, 4.48, 17.3], [-3.1, 1.79, 17.3], [-7.75, 4.48, 17.3], [-6.2, 1.79, 17.3], [-4.65, 4.48, 19.2], [-3.1, 1.79, 19.2], [-7.75, 4.48, 19.2], [-6.2, 1.79, 19.2], [-1.55, 0.9, 19.79], [-3.1, 3.58, 19.79], [-4.65, 0.9, 19.79], [-6.2, 3.58, 19.79], [-1.55, 0.9, 21.69], [-3.1, 3.58, 21.69], [-4.65, 0.9, 21.69], [-6.2, 3.58, 21.69], [-4.65, 4.48, 22.28], [-3.1, 1.79, 22.28], [-7.75, 4.48, 22.28], [-6.2, 1.79, 22.28], [-4.69, 4.48, 24.19], [-3.06, 1.79, 24.17], [-7.75, 4.43, 24.21], [-6.2, 1.77, 24.2], [-1.52, 0.91, 24.8], [-3.14, 3.57, 24.65], [-4.62, 0.9, 24.71], [-6.2, 3.54, 24.8], [-1.46, 0.98, 26.8], [-3.1, 3.62, 26.54], [-4.52, 0.93, 26.59], [-6.18, 3.45, 26.8], [-4.62, 4.43, 27.27], [-3.06, 1.88, 27.22], [-7.72, 4.41, 27.24], [-6.17, 1.55, 27.25], [-6.1, 0.02, 28.49], [-6.18, -1.78, 6.88], [-7.75, 6.24, 6.89], [-0.03, 3.59, 6.89], [-7.76, -1.14, 7.42], [-6.42, -3.46, 7.42], [-1.55, 4.48, 7.33], [-9.09, -3.46, 7.42], [-7.75, -0.87, 9.27], [-6.18, 7.15, 9.27], [-1.55, 4.48, 9.3], [-0.02, 1.78, 9.27], [-4.65, 6.27, 9.87], [-6.18, -1.78, 9.85], [-7.75, 6.24, 9.85], [-0.03, 3.59, 9.85], [-4.65, 6.27, 11.74], [-6.2, -1.79, 11.74], [-7.75, -4.48, 11.74], [-9.3, -1.79, 11.74], [-7.75, -0.9, 12.33], [-6.2, 7.16, 12.33], [-1.55, 4.48, 12.33], [0.0, 1.79, 12.33], [-7.75, -0.9, 14.23], [-6.2, 7.16, 14.23], [-1.55, 4.48, 14.23], [0.0, 1.79, 14.23], [-4.65, 6.27, 14.82], [-6.2, -1.79, 14.82], [-7.75, -4.48, 14.82], [-9.3, -1.79, 14.82], [-4.65, 6.27, 16.72], [-6.2, -1.79, 16.72], [-7.75, -4.48, 16.72], [-9.3, -1.79, 16.72], [-7.75, -0.9, 17.3], [-6.2, 7.16, 17.3], [-1.55, 4.48, 17.3], [0.0, 1.79, 17.3], [-7.75, -0.9, 19.2], [-6.2, 7.16, 19.2], [-1.55, 4.48, 19.2], [0.0, 1.79, 19.2], [-4.65, 6.27, 19.79], [-6.2, -1.79, 19.79], [-7.75, -4.48, 19.79], [-9.3, -1.79, 19.79], [-4.65, 6.27, 21.69], [-6.2, -1.79, 21.69], [-7.75, -4.48, 21.69], [-9.3, -1.79, 21.69], [-7.75, -0.9, 22.28], [-6.2, 7.16, 22.28], [-1.55, 4.48, 22.28], [0.0, 1.79, 22.28], [-7.73, -0.89, 24.15], [-6.22, 7.14, 24.16], [-1.55, 4.5, 24.21], [-9.29, -3.59, 24.19], [-4.7, 6.27, 24.8], [-6.19, -1.8, 24.7], [-7.74, 6.23, 24.73], [-9.25, -1.79, 24.69], [-4.76, 6.24, 26.76], [-6.15, -1.83, 26.55], [-7.74, 6.15, 26.62], [-9.28, -1.71, 26.58], [-7.61, -0.98, 27.4], [-6.35, -3.52, 27.29], [-1.54, 4.53, 26.7], [-9.11, -3.45, 27.2], [-7.83, -2.71, 28.48], [-9.28, 3.59, 6.88], [-1.55, 6.24, 6.89], [-3.13, -1.78, 6.89], [-1.55, 9.6, 7.42], [-0.22, 7.29, 7.42], [-4.65, -0.9, 7.33], [-2.89, 7.28, 7.42], [-1.55, -0.87, 9.27], [-9.28, 1.78, 9.27], [-4.65, -0.9, 9.3], [-3.12, 7.15, 9.27], [-7.76, 0.89, 9.87], [-9.28, 3.59, 9.85], [-1.55, 6.24, 9.85], [-3.13, -1.78, 9.85], [-7.75, 0.9, 11.74], [0.0, 8.95, 11.74], [-1.55, 6.27, 11.74], [-3.1, -1.79, 11.74], [-1.55, 9.85, 12.33], [0.0, 7.16, 12.33], [-4.65, -0.9, 12.33], [-3.1, 7.16, 12.33], [-1.55, 9.85, 14.23], [0.0, 7.16, 14.23], [-4.65, -0.9, 14.23], [-3.1, 7.16, 14.23], [-7.75, 0.9, 14.82], [0.0, 8.95, 14.82], [-1.55, 6.27, 14.82], [-3.1, -1.79, 14.82], [-7.75, 0.9, 16.72], [0.0, 8.95, 16.72], [-1.55, 6.27, 16.72], [-3.1, -1.79, 16.72], [-1.55, 9.85, 17.3], [0.0, 7.16, 17.3], [-4.65, -0.9, 17.3], [-3.1, 7.16, 17.3], [-1.55, 9.85, 19.2], [0.0, 7.16, 19.2], [-4.65, -0.9, 19.2], [-3.1, 7.16, 19.2], [-7.75, 0.9, 19.79], [0.0, 8.95, 19.79], [-1.55, 6.27, 19.79], [-3.1, -1.79, 19.79], [-7.75, 0.9, 21.69], [0.0, 8.95, 21.69], [-1.55, 6.27, 21.69], [-3.1, -1.79, 21.69], [-1.55, 9.85, 22.28], [0.0, 7.16, 22.28], [-4.65, -0.9, 22.28], [-3.1, 7.16, 22.28], [-1.56, -0.89, 24.25], [-9.3, 1.81, 24.18], [-4.64, -0.89, 24.17], [-3.15, 7.19, 24.2], [-7.76, 0.88, 24.76], [-0.01, 8.96, 24.78], [-1.57, 6.34, 24.65], [-3.13, -1.77, 24.82], [-7.82, 0.86, 26.67], [-0.03, 8.94, 26.8], [-1.58, 6.33, 26.54], [-3.16, -1.76, 26.81], [-1.59, -0.84, 27.3], [-0.04, 7.11, 27.18], [-4.78, -0.81, 27.25], [-3.14, 7.11, 27.25], [-2.94, 6.52, 28.96], [-2.93, 5.8, 43.52], [-2.49, 8.1, 42.15], [-0.72, 6.57, 40.8], [-2.93, 5.8, 38.16], [-2.48, 8.1, 36.81], [-0.71, 6.57, 35.45], [-2.96, 5.73, 32.78], [-2.5, 8.14, 31.61], [-1.01, 6.59, 29.9], [-5.59, 2.73, 43.52], [-5.15, 5.03, 42.15], [-3.38, 3.5, 40.8], [-5.58, 2.73, 38.16], [-5.14, 5.03, 36.81], [-3.37, 3.5, 35.45], [-5.48, 2.79, 32.89], [-5.16, 5.03, 31.47], [-3.43, 3.21, 29.63], [-1.6, 1.96, 43.52], [-1.16, 4.26, 42.15], [-8.69, -2.64, 40.8], [-1.6, 1.96, 38.16], [-1.15, 4.26, 36.81], [-8.69, -2.64, 35.45], [-1.6, 2.03, 32.77], [-1.2, 4.3, 31.32], [-8.51, -2.63, 30.38], [-8.25, -0.34, 43.52], [-7.81, 1.96, 42.15], [-6.03, 0.43, 40.8], [-8.24, -0.34, 38.16], [-7.8, 1.96, 36.81], [-6.03, 0.43, 35.45], [-8.46, -0.15, 32.93], [-7.88, 1.98, 31.47], [-6.09, 0.33, 30.47], [-4.26, -1.11, 43.52], [-3.82, 1.19, 42.15], [-2.05, -0.34, 40.8], [-4.25, -1.11, 38.16], [-3.81, 1.19, 36.81], [-2.04, -0.34, 35.45], [-4.24, -1.08, 33.0], [-3.81, 1.18, 31.46], [-2.01, -0.43, 30.09], [-0.27, 8.87, 43.52], [-9.13, -4.95, 42.15], [-7.36, 4.26, 40.8], [-0.27, 8.87, 38.16], [-9.13, -4.94, 36.81], [-7.36, 4.26, 35.45], [-0.26, 8.87, 32.88], [-9.11, -4.96, 31.48], [-7.39, 4.25, 30.07], [-6.92, 6.56, 43.52], [-6.48, -1.88, 42.15], [-4.7, 7.33, 40.8], [-6.91, 6.57, 38.16], [-6.47, -1.88, 36.81], [-4.7, 7.33, 35.45], [-6.93, 6.56, 32.97], [-6.49, -1.86, 31.8], [-4.54, 7.22, 30.11]], "relaxed_positions_A": [[-3.08, 3.59, 6.88], [-4.65, 0.87, 6.89], [-6.23, 3.59, 6.89], [-4.65, 4.23, 7.42], [-3.32, 1.91, 7.42], [-7.76, 4.48, 7.33], [-5.99, 1.91, 7.42], [-4.65, 4.5, 9.27], [-3.08, 1.78, 9.27], [-7.75, 4.48, 9.3], [-6.23, 1.78, 9.27], [-1.55, 0.89, 9.87], [-3.08, 3.59, 9.85], [-4.65, 0.87, 9.85], [-6.23, 3.59, 9.85], [-1.55, 0.9, 11.74], [-3.1, 3.58, 11.74], [-4.65, 0.9, 11.74], [-6.2, 3.58, 11.74], [-4.65, 4.48, 12.33], [-3.1, 1.79, 12.33], [-7.75, 4.48, 12.33], [-6.2, 1.79, 12.33], [-4.65, 4.48, 14.23], [-3.1, 1.79, 14.23], [-7.75, 4.48, 14.23], [-6.2, 1.79, 14.23], [-1.55, 0.9, 14.82], [-3.1, 3.58, 14.82], [-4.65, 0.9, 14.82], [-6.2, 3.58, 14.82], [-1.55, 0.9, 16.72], [-3.1, 3.58, 16.72], [-4.65, 0.9, 16.72], [-6.2, 3.58, 16.72], [-4.65, 4.48, 17.3], [-3.1, 1.79, 17.3], [-7.75, 4.48, 17.3], [-6.2, 1.79, 17.3], [-4.65, 4.48, 19.2], [-3.1, 1.79, 19.2], [-7.75, 4.48, 19.2], [-6.2, 1.79, 19.2], [-1.55, 0.9, 19.79], [-3.1, 3.58, 19.79], [-4.65, 0.9, 19.79], [-6.2, 3.58, 19.79], [-1.55, 0.9, 21.69], [-3.1, 3.58, 21.69], [-4.65, 0.9, 21.69], [-6.2, 3.58, 21.69], [-4.65, 4.48, 22.28], [-3.1, 1.79, 22.28], [-7.75, 4.48, 22.28], [-6.2, 1.79, 22.28], [-4.68, 4.47, 24.19], [-3.06, 1.79, 24.16], [-7.75, 4.44, 24.2], [-6.2, 1.77, 24.19], [-1.52, 0.91, 24.82], [-3.11, 3.59, 24.68], [-4.62, 0.89, 24.72], [-6.21, 3.54, 24.81], [-1.46, 0.96, 26.79], [-3.1, 3.62, 26.55], [-4.53, 0.91, 26.58], [-6.19, 3.45, 26.78], [-4.63, 4.41, 27.27], [-3.07, 1.86, 27.24], [-7.73, 4.41, 27.27], [-6.16, 1.56, 27.28], [-6.11, 0.01, 28.51], [-6.18, -1.78, 6.88], [-7.75, 6.24, 6.89], [-0.03, 3.59, 6.89], [-7.76, -1.14, 7.42], [-6.42, -3.46, 7.42], [-1.55, 4.48, 7.33], [-9.09, -3.46, 7.42], [-7.75, -0.87, 9.27], [-6.18, 7.15, 9.27], [-1.55, 4.48, 9.3], [-0.02, 1.78, 9.27], [-4.65, 6.27, 9.87], [-6.18, -1.78, 9.85], [-7.75, 6.24, 9.85], [-0.03, 3.59, 9.85], [-4.65, 6.27, 11.74], [-6.2, -1.79, 11.74], [-7.75, -4.48, 11.74], [-9.3, -1.79, 11.74], [-7.75, -0.9, 12.33], [-6.2, 7.16, 12.33], [-1.55, 4.48, 12.33], [0.0, 1.79, 12.33], [-7.75, -0.9, 14.23], [-6.2, 7.16, 14.23], [-1.55, 4.48, 14.23], [0.0, 1.79, 14.23], [-4.65, 6.27, 14.82], [-6.2, -1.79, 14.82], [-7.75, -4.48, 14.82], [-9.3, -1.79, 14.82], [-4.65, 6.27, 16.72], [-6.2, -1.79, 16.72], [-7.75, -4.48, 16.72], [-9.3, -1.79, 16.72], [-7.75, -0.9, 17.3], [-6.2, 7.16, 17.3], [-1.55, 4.48, 17.3], [0.0, 1.79, 17.3], [-7.75, -0.9, 19.2], [-6.2, 7.16, 19.2], [-1.55, 4.48, 19.2], [0.0, 1.79, 19.2], [-4.65, 6.27, 19.79], [-6.2, -1.79, 19.79], [-7.75, -4.48, 19.79], [-9.3, -1.79, 19.79], [-4.65, 6.27, 21.69], [-6.2, -1.79, 21.69], [-7.75, -4.48, 21.69], [-9.3, -1.79, 21.69], [-7.75, -0.9, 22.28], [-6.2, 7.16, 22.28], [-1.55, 4.48, 22.28], [0.0, 1.79, 22.28], [-7.75, -0.89, 24.15], [-6.22, 7.14, 24.16], [-1.55, 4.49, 24.15], [-9.29, -3.58, 24.19], [-4.7, 6.26, 24.81], [-6.2, -1.81, 24.72], [-7.74, 6.23, 24.75], [-9.29, -1.77, 24.74], [-4.76, 6.23, 26.75], [-6.16, -1.84, 26.56], [-7.75, 6.16, 26.63], [-9.32, -1.7, 26.63], [-7.61, -0.99, 27.45], [-6.34, -3.53, 27.34], [-1.58, 4.53, 26.99], [-9.13, -3.46, 27.25], [-7.82, -2.72, 28.51], [-9.28, 3.59, 6.88], [-1.55, 6.24, 6.89], [-3.13, -1.78, 6.89], [-1.55, 9.6, 7.42], [-0.22, 7.29, 7.42], [-4.65, -0.9, 7.33], [-2.89, 7.28, 7.42], [-1.55, -0.87, 9.27], [-9.28, 1.78, 9.27], [-4.65, -0.9, 9.3], [-3.12, 7.15, 9.27], [-7.76, 0.89, 9.87], [-9.28, 3.59, 9.85], [-1.55, 6.24, 9.85], [-3.13, -1.78, 9.85], [-7.75, 0.9, 11.74], [0.0, 8.95, 11.74], [-1.55, 6.27, 11.74], [-3.1, -1.79, 11.74], [-1.55, 9.85, 12.33], [0.0, 7.16, 12.33], [-4.65, -0.9, 12.33], [-3.1, 7.16, 12.33], [-1.55, 9.85, 14.23], [0.0, 7.16, 14.23], [-4.65, -0.9, 14.23], [-3.1, 7.16, 14.23], [-7.75, 0.9, 14.82], [0.0, 8.95, 14.82], [-1.55, 6.27, 14.82], [-3.1, -1.79, 14.82], [-7.75, 0.9, 16.72], [0.0, 8.95, 16.72], [-1.55, 6.27, 16.72], [-3.1, -1.79, 16.72], [-1.55, 9.85, 17.3], [0.0, 7.16, 17.3], [-4.65, -0.9, 17.3], [-3.1, 7.16, 17.3], [-1.55, 9.85, 19.2], [0.0, 7.16, 19.2], [-4.65, -0.9, 19.2], [-3.1, 7.16, 19.2], [-7.75, 0.9, 19.79], [0.0, 8.95, 19.79], [-1.55, 6.27, 19.79], [-3.1, -1.79, 19.79], [-7.75, 0.9, 21.69], [0.0, 8.95, 21.69], [-1.55, 6.27, 21.69], [-3.1, -1.79, 21.69], [-1.55, 9.85, 22.28], [0.0, 7.16, 22.28], [-4.65, -0.9, 22.28], [-3.1, 7.16, 22.28], [-1.56, -0.89, 24.24], [-9.3, 1.81, 24.18], [-4.64, -0.9, 24.16], [-3.14, 7.18, 24.2], [-7.76, 0.87, 24.78], [-0.01, 8.95, 24.8], [-1.57, 6.29, 24.68], [-3.13, -1.78, 24.83], [-7.81, 0.86, 26.68], [-0.03, 8.94, 26.78], [-1.58, 6.31, 26.55], [-3.15, -1.77, 26.8], [-1.58, -0.86, 27.33], [-0.04, 7.11, 27.18], [-4.78, -0.82, 27.27], [-3.14, 7.1, 27.27], [-2.9, 6.44, 28.96], [-2.9, 5.87, 43.54], [-2.45, 8.17, 42.17], [-0.68, 6.63, 40.82], [-2.89, 5.87, 38.19], [-2.45, 8.17, 36.83], [-0.67, 6.64, 35.48], [-2.9, 5.78, 32.76], [-2.45, 8.17, 31.6], [-0.97, 6.61, 29.91], [-5.55, 2.8, 43.54], [-5.11, 5.1, 42.17], [-3.34, 3.56, 40.82], [-5.55, 2.8, 38.19], [-5.1, 5.1, 36.83], [-3.33, 3.57, 35.48], [-5.45, 2.89, 32.91], [-5.14, 5.13, 31.53], [-3.46, 3.12, 29.57], [-1.57, 2.03, 43.54], [-1.12, 4.33, 42.17], [-8.66, -2.57, 40.82], [-1.56, 2.03, 38.19], [-1.12, 4.33, 36.83], [-8.65, -2.57, 35.48], [-1.59, 2.09, 32.75], [-1.05, 4.41, 31.44], [-8.46, -2.59, 30.42], [-8.21, -0.27, 43.54], [-7.77, 2.03, 42.17], [-6.0, 0.5, 40.82], [-8.21, -0.27, 38.19], [-7.76, 2.03, 36.83], [-5.99, 0.5, 35.48], [-8.32, -0.07, 33.04], [-7.84, 2.04, 31.53], [-6.08, 0.37, 30.49], [-4.22, -1.04, 43.54], [-3.78, 1.26, 42.17], [-2.01, -0.27, 40.82], [-4.22, -1.04, 38.19], [-3.78, 1.26, 36.83], [-2.0, -0.27, 35.48], [-4.18, -1.02, 33.02], [-3.82, 1.22, 31.5], [-1.98, -0.39, 30.07], [-0.24, 8.94, 43.54], [-9.1, -4.88, 42.17], [-7.33, 4.33, 40.82], [-0.23, 8.94, 38.19], [-9.09, -4.88, 36.83], [-7.32, 4.33, 35.48], [-0.24, 8.92, 32.9], [-9.08, -4.91, 31.5], [-7.36, 4.3, 30.08], [-6.88, 6.63, 43.54], [-6.44, -1.81, 42.17], [-4.67, 7.4, 40.82], [-6.88, 6.64, 38.19], [-6.43, -1.81, 36.83], [-4.66, 7.4, 35.48], [-6.92, 6.61, 33.02], [-6.41, -1.84, 31.82], [-4.49, 7.25, 30.11]], "largest_force_eV_per_A": 0.041}, "notes_on_the_results": {"warnings": ["The slab of AlN carries a field, by which its levels are put 0.85 eV lower at the interface than in its middle. The values are less sure for that.", "Alone, the slab of AlN has states deep in its gap, as a face that isn't fully reconstructed does. Its bare levels, the dipole and the work may therefore be far from a real surface's, and so may the line-up where the crystals hardly bond.", "The joined cell has rearranged, moving an atom of N in AlN by 1.9 Å, and another search could end elsewhere.", "Alone, the slab of AlN has rearranged, moving an atom of N by 1.9 Å. Its bare levels are that slab's, and the work is measured against it."]}, "run_times": ["structure search with the learned potential PET-MAD and D3 (279 atoms): 579 s on 16 vCPUs (AMD EPYC).", "r²SCAN+rVV10 potentials and edges of a bulk crystal in our DFT code (4 atoms): 4 s on 16 vCPUs (AMD EPYC).", "HSE06 band edges of a bulk crystal in our DFT code (4 atoms): 8 s on 16 vCPUs (Intel Xeon).", "r²SCAN+rVV10 relaxation of a slab in our DFT code, 5 runs (63 to 279 atoms): 97 to 2,026 s each on 16 vCPUs (AMD EPYC, Intel Xeon).", "r²SCAN+rVV10 single point of a slab in our DFT code, 2 runs (279 atoms): 429 to 834 s each on 60 vCPUs (Intel Xeon).", "r²SCAN+rVV10 single point of a slab in our DFT code, 3 runs (63 to 216 atoms): 194 to 475 s each on 16 vCPUs (Intel Xeon)."]}